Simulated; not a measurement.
{"series": "The Σ29 (423)[11-2] symmetric tilt boundary in fluorite crystals", "what_changes": "the crystal", "about": "These values are gathered from the members' own records, and the series may have further members that aren't given here. A pair of members is compared in the methods that have both. The methods disagree on it if two put it in opposite orders, each by more than any stated margin, and it's otherwise too close to tell if one is within that margin. Signs are counted likewise. A percentage is null where the mean size is within the margin. Agreement between methods doesn't show that they're right.", "quantities": [{"quantity": "the boundary's energy, in J/m²", "methods_and_checks": ["DFT at 0 K in the DFT code, on the lowest form that a search with potentials found, but for any that was set aside. r²SCAN relaxed it, and PBEsol and RPBE are single points, scaled to their own bulk volumes. The boundary has the crystal's own composition. The parted faces keep the boundary's repeat, with no larger reconstruction, and may keep part of the boundary. A larger repeat or a further search may find a weaker cut. Our energies of conducting compounds' boundaries have no lab check, as we found no usable measurement."], "members": [{"member": "CoSi2", "note": "So one of another composition may be lower.", "r²SCAN": 1.324, "PBEsol": 1.266, "RPBE": 1.084}, {"member": "NiSi2", "r²SCAN": 1.02, "PBEsol": 1.023, "RPBE": 0.879}], "agreement": {"margin": 0.02, "all methods": {"on_each_member's_sign": {"agree": 2, "disagree": 0}, "on_each_pair's_order": {"agree": 1, "disagree": 0}}, "PBEsol against r²SCAN": {"on_each_member's_sign": {"agree": 2, "disagree": 0}, "on_each_pair's_order": {"agree": 1, "disagree": 0}, "mean_difference": -0.0275, "mean_absolute_difference_as_percent_of_the_mean_size": 2.6, "mean_absolute_difference_in_changes_between_members_as_percent_of_their_mean_size": 20.1}, "RPBE against r²SCAN": {"on_each_member's_sign": {"agree": 2, "disagree": 0}, "on_each_pair's_order": {"agree": 1, "disagree": 0}, "mean_difference": -0.191, "mean_absolute_difference_as_percent_of_the_mean_size": 16.3, "mean_absolute_difference_in_changes_between_members_as_percent_of_their_mean_size": 32.6}}}, {"quantity": "the work of separation, in J/m²", "methods_and_checks": ["DFT at 0 K in the DFT code, on the lowest form that a search with potentials found, but for any that was set aside. r²SCAN relaxed it, and PBEsol and RPBE are single points, scaled to their own bulk volumes. The boundary has the crystal's own composition. The parted faces keep the boundary's repeat, with no larger reconstruction, and may keep part of the boundary. A larger repeat or a further search may find a weaker cut. Our energies of conducting compounds' boundaries have no lab check, as we found no usable measurement."], "members": [{"member": "CoSi2", "note": "So one of another composition may be lower.", "r²SCAN": 2.82, "PBEsol": 2.98, "RPBE": 2.19}, {"member": "NiSi2", "r²SCAN": 1.59, "PBEsol": 1.81, "RPBE": 1.18}], "agreement": {"margin": 0.04, "all methods": {"on_each_member's_sign": {"agree": 2, "disagree": 0}, "on_each_pair's_order": {"agree": 1, "disagree": 0}}, "PBEsol against r²SCAN": {"on_each_member's_sign": {"agree": 2, "disagree": 0}, "on_each_pair's_order": {"agree": 1, "disagree": 0}, "mean_difference": 0.19, "mean_absolute_difference_as_percent_of_the_mean_size": 8.6, "mean_absolute_difference_in_changes_between_members_as_percent_of_their_mean_size": 4.9}, "RPBE against r²SCAN": {"on_each_member's_sign": {"agree": 2, "disagree": 0}, "on_each_pair's_order": {"agree": 1, "disagree": 0}, "mean_difference": -0.52, "mean_absolute_difference_as_percent_of_the_mean_size": 23.6, "mean_absolute_difference_in_changes_between_members_as_percent_of_their_mean_size": 17.9}}}, {"quantity": "the excess volume, in Å³/Å²", "methods_and_checks": ["DFT at 0 K in the DFT code, on the lowest form that a search with potentials found, but for any that was set aside. r²SCAN relaxed it, and PBEsol and RPBE are single points, scaled to their own bulk volumes. The boundary has the crystal's own composition. The parted faces keep the boundary's repeat, with no larger reconstruction, and may keep part of the boundary. A larger repeat or a further search may find a weaker cut. Our energies of conducting compounds' boundaries have no lab check, as we found no usable measurement."], "members": [{"member": "CoSi2", "note": "So one of another composition may be lower.", "r²SCAN": 0.24}, {"member": "NiSi2", "r²SCAN": 0.4}]}]}